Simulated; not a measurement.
{"material": "Fm-3m Mg₂Si(111) on Fm-3m SrCl₂(111)", "family": "junctions of semiconductors and insulators", "design": {"substrate": "SrCl2", "film": "Mg2Si", "fit": 1}, "method": "One abrupt interface between two stoichiometric slabs in vacuum, at 0 K, with the film strained to the substrate. Indices are on the axes of each space group's standard setting. Each crystal was relaxed beforehand in r²SCAN+rVV10 in VASP. The learned potential PET-MAD ranked its faces and endings, and with D3 chose the arrangement, and but for magnetic metals and some other magnets set the film's thinning and inner displacements and each slab's far face, which DFT holds as they are. r²SCAN+rVV10 in our DFT code (PAW, 480 eV, dipole correction) relaxed up to 6 Å on each side of the interface, and the same atoms of each slab alone, for up to three pairs of endings. The values are those of the pair with the highest work of separation less the cost of its two cuts, which is the potential's less what the bare slabs gain in DFT. Band edges are those of the unstrained bulk crystals in HSE06, plus any spin–orbit shift from r²SCAN in VASP, lined up by the atoms' potentials in each slab's middle, and followed to the interface along any field there.", "check_against_measurements": {"summary": "The valence offsets were compared with published measurements on 103 pairs, whatever face was measured, and the conduction offsets on 40, many of them derived from measured gaps. They were 0.91 and 0.93 eV off (root mean square). Half of the valence offsets were within 0.38 eV, but 19 missed by over 1 eV, and the worst by 3.9 eV. Sorted afterwards, those with a face that is said to be made neutral by a partly filled plane, or with a warning of a field, did no better than predicting no change, and those with a gap of over 6 eV were about 1.2 eV off. The work and the dipole are unchecked. About a fifth of the library was added after this comparison: most of its magnets, ordered alloys and semimetals, every crystal of over 24 atoms, and those with Pr, Nd or a noble gas.", "properties": {"valence offset": {"bar": "missed, with a mean error in a change of 0.92 eV, against a bar of 0.35 and 1.76 for predicting no change", "least_change_taken_as_resolved": "0.95 eV"}, "conduction offset": {"bar": "missed, with a mean error in a change of 0.70 eV, against a bar of 0.35 and 1.42 for predicting no change", "least_change_taken_as_resolved": "0.95 eV"}}}, "known_limit": "Our DFT code often warns that a k-mesh, which is shifted off Γ, lacks the crystal's symmetry. For 107 bulk crystals with that warning, the HSE06 gaps were within 0.1 eV of VASP's. Its effect on the slabs is untested.", "warnings": ["Nothing tests how far the two crystals would react in time, or whether this interface could be grown. Other faces, endings or oxygen contents can give very different values."], "substrate": {"formula": "SrCl2", "space_group": "Fm-3m", "lattice_lengths_A": [6.962, 6.962, 6.962], "face": "(111)", "cells_in_the_ending": 1, "outer_planes_before_relaxing": "Cl, Sr at 1.0 Å, Cl at 2.0 Å", "on_the_relaxed_bare_face": "each element's outermost atom lies at a depth of 0.0 Å for Cl and 1.1 Å for Sr", "hse06_gap_eV": 6.65, "r2scan_rvv10_gap_without_spin_orbit_coupling_eV": 5.85, "spin_orbit_coupling_included": true, "bare_ionisation_energy_eV": 7.99, "bare_electron_affinity_eV": 1.35}, "film": {"formula": "Mg2Si", "space_group": "Fm-3m", "lattice_lengths_A": [6.322, 6.322, 6.322], "face": "(111)", "cells_in_the_ending": 1, "outer_planes_before_relaxing": "Mg, Si at 0.9 Å, Mg at 1.8 Å", "on_the_relaxed_bare_face": "each element's outermost atom lies at a depth of 0.0 Å for Mg and 0.8 Å for Si", "note": "The lattice lengths are the unstrained crystal's, and the bare levels the strained film's.", "hse06_gap_eV": 0.54, "r2scan_rvv10_gap_without_spin_orbit_coupling_eV": 0.4, "spin_orbit_coupling_included": false, "bare_ionisation_energy_eV": 2.93, "bare_electron_affinity_eV": 2.39}, "fit": "4 cells of Mg₂Si(111) on 3 of SrCl₂(111), with [1-10] along [1-21], in 63.0 Å² and 129 atoms; the film is strained by −4.6% and −4.6% in the plane and +2.5% along its normal", "values": {"valence_offset_eV": 5.59, "conduction_offset_eV": -0.52, "work_of_separation_J_per_m2": 0.28, "shortest_distance_across_A": 2.73, "interface_dipole_eV": 0.53, "alignment": "straddling (type I), with the lower conduction edge in Mg₂Si and the higher valence edge in Mg₂Si"}, "standard_errors": {}, "definitions": {"valence_offset_eV": "The film's valence edge less the substrate's.", "conduction_offset_eV": "The film's conduction edge less the substrate's.", "work_of_separation_J_per_m2": "The energy to part the interface into two relaxed slabs, with the film still strained.", "shortest_distance_across_A": "The shortest distance between an atom of the substrate and one of the film.", "interface_dipole_eV": "How far joining raises the film's levels against the substrate's, from where a common vacuum level puts them."}, "search": ["the learned potential PET-MAD, with D3's dispersion, relaxed 32 placings, and has a work of separation of 0.45 J/m² for this one", "SrCl₂ ends, before relaxing and in one cell of its face, in Cl, Sr at 1.0 Å, Cl at 2.0 Å", "Mg₂Si ends, before relaxing and in one cell of its face, in Mg, Si at 0.9 Å, Mg at 1.8 Å"], "other_endings": [], "bonding": "shortest distance across 2.73 Å (Mg–Cl, the film's atom first); contacts within 1.17 times their covalent radii and 0.7 Å of both atoms' shortest: Mg–Cl 4.8 per nm² at 2.73–2.77 Å, Mg–Sr 1.6 per nm² at 3.86 Å", "structure": {"cell_A": [[0.0, 8.527, 0.0], [-7.384, -4.263, 0.0], [0.0, 0.0, 60.48]], "symbols": "Cl Sr Cl Cl Sr Cl Cl Sr Cl Cl Sr Cl Cl Sr Cl Cl Sr Cl Cl Sr Cl Cl Sr Cl Cl Sr Cl Cl Sr Cl Cl Sr Cl Cl Sr Cl Cl Sr Cl Cl Sr Cl Cl Sr Cl Mg Si Mg Mg Si Mg Mg Si Mg Mg Si Mg Mg Si Mg Mg Si Mg Mg Si Mg Mg Si Mg Mg Si Mg Mg Si Mg Mg Si Mg Mg Si Mg Mg Si Mg Mg Si Mg Mg Si Mg Mg Si Mg Mg Si Mg Mg Si Mg Mg Si Mg Mg Si Mg Mg Si Mg Mg Si Mg Mg Si Mg Mg Si Mg Mg Si Mg Mg Si Mg Mg Si Mg Mg Si Mg", "substrate_atoms": 45, "positions_from_the_learned_potential_A": [[-2.46, 1.42, 7.78], [-4.93, 2.84, 8.88], [-4.92, 0.0, 9.88], [-4.92, 2.84, 11.88], [-4.92, 0.0, 12.88], [-2.46, 1.42, 13.88], [-4.92, 0.0, 15.89], [-2.46, 1.42, 16.9], [-4.92, 2.84, 17.9], [-2.46, 1.42, 19.91], [-4.92, 2.84, 20.92], [-4.92, 0.0, 22.01], [-4.83, 2.89, 24.02], [-4.92, 0.0, 24.9], [-2.46, 1.15, 26.08], [-4.92, -2.84, 7.78], [-0.0, 2.84, 8.88], [-7.38, -4.26, 9.88], [-0.0, 2.84, 11.88], [0.0, 0.0, 12.88], [-4.92, -2.84, 13.88], [0.0, 0.0, 15.89], [-4.92, -2.84, 16.9], [-7.38, -1.42, 17.9], [-4.92, -2.84, 19.91], [-0.0, 2.84, 20.92], [-7.38, 4.26, 21.99], [-0.08, 2.87, 24.01], [-7.37, 4.25, 24.86], [-5.13, -2.7, 26.07], [-7.38, 1.42, 7.78], [-2.46, 7.1, 8.88], [-2.46, 4.26, 9.88], [-2.46, -1.42, 11.88], [-2.46, 4.26, 12.88], [-0.0, 5.68, 13.88], [-2.46, 4.26, 15.89], [0.0, 5.68, 16.9], [-2.46, 7.11, 17.9], [0.0, 5.68, 19.91], [-2.46, 7.11, 20.92], [-2.46, 4.26, 21.98], [-2.45, 7.02, 24.0], [-2.44, 4.27, 24.9], [-7.16, 1.53, 26.1], [-3.65, 2.18, 52.7], [-4.88, 0.05, 51.88], [-2.42, 0.05, 50.86], [-4.88, 0.05, 49.08], [-2.42, 0.05, 48.11], [-3.65, 2.18, 47.17], [-2.42, 0.05, 45.34], [-3.65, 2.18, 44.39], [-4.88, 0.05, 43.43], [-3.65, 2.18, 41.6], [-4.88, 0.05, 40.65], [-2.42, 0.05, 39.69], [-4.88, 0.05, 37.86], [-2.42, 0.05, 36.91], [-3.65, 2.18, 35.95], [-2.42, 0.05, 34.12], [-3.64, 2.17, 33.19], [-4.89, 0.05, 32.2], [-3.65, 2.12, 30.41], [-4.89, 0.04, 29.34], [-2.41, 0.15, 28.46], [-3.65, -2.08, 52.7], [-4.88, 4.31, 51.88], [-2.42, 4.31, 50.86], [-4.88, 4.31, 49.08], [-2.42, 4.31, 48.11], [-3.65, -2.08, 47.17], [-2.42, 4.31, 45.34], [-3.65, -2.08, 44.39], [-4.88, 4.31, 43.43], [-3.65, -2.08, 41.6], [-4.88, 4.31, 40.65], [-2.42, 4.31, 39.69], [-4.88, 4.31, 37.86], [-2.42, 4.31, 36.91], [-3.65, -2.08, 35.95], [-2.42, 4.31, 34.12], [-3.67, -2.09, 33.2], [-4.88, 4.28, 32.2], [-3.71, -2.06, 30.41], [-4.91, 4.23, 29.46], [-2.43, 4.32, 28.84], [-7.34, 0.05, 52.7], [-1.19, 2.18, 51.88], [-6.11, -2.09, 50.86], [-1.19, 2.18, 49.08], [-6.11, -2.08, 48.11], [-7.34, 0.05, 47.17], [-6.11, -2.08, 45.34], [-7.34, 0.05, 44.39], [-1.19, 2.18, 43.43], [-7.35, 0.05, 41.6], [-1.19, 2.18, 40.65], [-6.11, -2.08, 39.69], [-1.19, 2.18, 37.86], [-6.11, -2.08, 36.91], [-7.34, 0.05, 35.95], [-6.11, -2.08, 34.12], [-7.34, 0.06, 33.19], [-1.17, 2.2, 32.19], [-7.3, 0.08, 30.41], [-1.12, 2.2, 29.44], [-6.03, -2.16, 28.46], [-7.34, -4.22, 52.7], [-1.19, 6.44, 51.88], [-6.11, 2.18, 50.86], [-1.19, 6.44, 49.08], [-6.11, 2.18, 48.11], [-7.34, -4.22, 47.17], [-6.11, 2.18, 45.34], [-7.34, -4.22, 44.39], [-1.19, 6.44, 43.43], [-7.35, -4.22, 41.6], [-1.19, 6.44, 40.65], [-6.11, 2.18, 39.69], [-1.19, 6.44, 37.86], [-6.11, 2.18, 36.91], [-7.34, -4.22, 35.95], [-6.11, 2.18, 34.12], [-7.34, -4.22, 33.21], [-1.22, 6.45, 32.2], [-7.35, -4.21, 30.43], [-1.25, 6.5, 29.46], [-6.22, 2.13, 28.47]], "relaxed_positions_A": [[-2.46, 1.42, 7.78], [-4.93, 2.84, 8.88], [-4.92, 0.0, 9.88], [-4.92, 2.84, 11.88], [-4.92, 0.0, 12.88], [-2.46, 1.42, 13.88], [-4.92, 0.0, 15.89], [-2.46, 1.42, 16.9], [-4.92, 2.84, 17.9], [-2.46, 1.42, 19.91], [-4.92, 2.84, 20.92], [-4.92, 0.0, 21.96], [-4.85, 2.89, 23.94], [-4.92, 0.01, 24.98], [-2.45, 1.25, 25.98], [-4.92, -2.84, 7.78], [-0.0, 2.84, 8.88], [-7.38, -4.26, 9.88], [-0.0, 2.84, 11.88], [0.0, 0.0, 12.88], [-4.92, -2.84, 13.88], [0.0, 0.0, 15.89], [-4.92, -2.84, 16.9], [-7.38, -1.42, 17.9], [-4.92, -2.84, 19.91], [0.0, 2.84, 20.92], [-7.38, 4.26, 21.92], [-0.07, 2.88, 23.93], [-7.38, 4.27, 24.86], [-5.08, -2.75, 25.97], [-7.38, 1.42, 7.78], [-2.46, 7.1, 8.88], [-2.46, 4.26, 9.88], [-2.46, -1.42, 11.88], [-2.46, 4.26, 12.88], [0.0, 5.68, 13.88], [-2.46, 4.26, 15.89], [0.0, 5.68, 16.9], [-2.46, 7.11, 17.9], [0.0, 5.68, 19.91], [-2.46, 7.11, 20.92], [-2.46, 4.27, 21.91], [-2.46, 7.03, 23.93], [-2.46, 4.27, 24.95], [-7.23, 1.52, 25.97], [-3.65, 2.17, 52.69], [-4.88, 0.04, 51.86], [-2.42, 0.04, 50.85], [-4.88, 0.04, 49.07], [-2.42, 0.04, 48.1], [-3.65, 2.17, 47.16], [-2.42, 0.04, 45.33], [-3.65, 2.17, 44.37], [-4.88, 0.04, 43.42], [-3.65, 2.17, 41.59], [-4.88, 0.04, 40.63], [-2.42, 0.04, 39.67], [-4.88, 0.04, 37.85], [-2.42, 0.04, 36.89], [-3.65, 2.17, 35.93], [-2.42, 0.04, 34.11], [-3.64, 2.16, 33.15], [-4.89, 0.04, 32.2], [-3.66, 2.1, 30.37], [-4.89, 0.03, 29.25], [-2.41, 0.12, 28.47], [-3.65, -2.09, 52.69], [-4.88, 4.3, 51.86], [-2.42, 4.3, 50.85], [-4.88, 4.3, 49.07], [-2.42, 4.3, 48.1], [-3.65, -2.09, 47.16], [-2.42, 4.3, 45.33], [-3.65, -2.09, 44.37], [-4.88, 4.3, 43.42], [-3.65, -2.09, 41.59], [-4.88, 4.3, 40.63], [-2.42, 4.3, 39.67], [-4.88, 4.3, 37.85], [-2.42, 4.3, 36.89], [-3.65, -2.09, 35.93], [-2.42, 4.3, 34.11], [-3.67, -2.1, 33.15], [-4.88, 4.28, 32.19], [-3.71, -2.06, 30.37], [-4.9, 4.23, 29.42], [-2.42, 4.3, 28.8], [-7.34, 0.04, 52.69], [-1.19, 2.17, 51.86], [-6.11, -2.09, 50.85], [-1.19, 2.17, 49.07], [-6.12, -2.09, 48.1], [-7.35, 0.04, 47.16], [-6.12, -2.09, 45.33], [-7.35, 0.04, 44.37], [-1.19, 2.17, 43.42], [-7.35, 0.04, 41.59], [-1.19, 2.17, 40.63], [-6.12, -2.09, 39.67], [-1.19, 2.17, 37.85], [-6.11, -2.09, 36.89], [-7.35, 0.04, 35.93], [-6.12, -2.09, 34.11], [-7.34, 0.05, 33.15], [-1.17, 2.19, 32.19], [-7.29, 0.06, 30.37], [-1.13, 2.19, 29.41], [-6.05, -2.17, 28.47], [-7.34, -4.22, 52.69], [-1.19, 6.44, 51.86], [-6.11, 2.17, 50.85], [-1.19, 6.44, 49.07], [-6.12, 2.17, 48.1], [-7.35, -4.22, 47.16], [-6.12, 2.17, 45.33], [-7.35, -4.22, 44.37], [-1.19, 6.44, 43.42], [-7.35, -4.22, 41.59], [-1.19, 6.44, 40.63], [-6.12, 2.17, 39.67], [-1.19, 6.44, 37.85], [-6.11, 2.17, 36.89], [-7.35, -4.22, 35.93], [-6.12, 2.17, 34.11], [-7.35, -4.22, 33.17], [-1.22, 6.44, 32.19], [-7.35, -4.22, 30.4], [-1.25, 6.48, 29.43], [-6.21, 2.14, 28.47]], "largest_force_eV_per_A": 0.078}, "run_times": ["structure search with the learned potential PET-MAD and D3 (129 atoms): 112 s on 16 vCPUs (AMD EPYC).", "r²SCAN+rVV10 potentials and edges of a bulk crystal in our DFT code, 2 runs (3 atoms): 4 to 5 s each on 16 vCPUs (AMD EPYC).", "HSE06 band edges of a bulk crystal in our DFT code, 2 runs (3 atoms): 5 to 7 s each on 16 vCPUs (AMD EPYC).", "r²SCAN+rVV10 relaxation of a slab in our DFT code, 3 runs (45 to 129 atoms): 19 to 213 s each on 16 vCPUs (AMD EPYC).", "r²SCAN+rVV10 single point of a slab in our DFT code, 3 runs (45 to 129 atoms): 41 to 209 s each on 16 vCPUs (AMD EPYC)."]}